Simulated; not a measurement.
{"material": "amorphous Si₇₄Al₂₆ oxide", "family": "silicate, aluminate and oxynitride glasses", "design": {"Al": 26, "Mg": 0, "Sr": 0, "La": 0, "Y": 0, "Sc": 0, "Ta": 0, "Ti": 0, "nitrogen": 0}, "nominal_atomic_percent": {"Si": 25.78, "Al": 9.06, "O": 65.16}, "method": "One small cell of this glass, which a learned potential quenched from the melt. r²SCAN in the DFT code relaxed the atoms without spin, in a cell whose volume the potential had set, and HSE06 was run on the result. A gap lies between a cell's highest filled and lowest empty levels at Γ, so tail and defect states count. The formation energy is from the elements' crystals and O₂ and N₂ molecules, with no correction. The quench is many orders of magnitude faster than any real melt's, and the glass has no hydrogen or pores, so a deposited film may be denser or lighter. This composition may crystallise or unmix when it is really melted.", "check_against_measurements": "None of these values has been checked against measurements.", "atoms_in_the_cell": {"Al": 6, "O": 51, "Si": 21}, "shows_crystalline_order": false, "formation_energy_ev_per_atom": -2.931, "r2scan_gap_ev": 5.284, "hse06_gap_ev": 6.405, "relaxation": {"converged": true, "steps": 6, "energy_change_ev": -0.071, "largest_force_left_ev_per_angstrom": 0.013}, "structure_from_the_learned_potential": {"cubic_cell_side_angstrom": 10.452, "positions_angstrom": {"Al": [[5.893, 1.648, 3.044], [1.427, 4.171, 7.555], [5.251, 6.523, 4.118], [9.521, 9.402, 7.605], [3.333, 8.474, 1.145], [5.605, 2.758, 0.543]], "O": [[8.479, 0.897, 9.807], [6.638, 8.548, 2.235], [4.514, 6.111, 7.745], [3.246, 4.73, 1.072], [1.29, 6.79, 4.161], [7.712, 2.486, 7.976], [4.543, 2.071, 1.931], [6.085, 0.356, 7.878], [9.781, 0.877, 7.514], [9.2, 7.498, 4.048], [4.358, 6.96, 0.101], [0.846, 3.93, 0.984], [1.154, 0.863, 5.282], [2.244, 0.847, 2.846], [9.944, 2.961, 9.339], [7.756, 4.36, 5.824], [6.673, 9.374, 10.224], [3.68, 6.842, 5.127], [3.369, 7.735, 2.715], [5.144, 8.454, 8.453], [8.94, 4.882, 0.398], [9.695, 2.62, 5.547], [9.926, 9.117, 5.982], [0.218, 6.636, 9.877], [7.991, 9.753, 4.272], [10.295, 6.328, 2.045], [8.426, 7.521, 0.574], [5.414, 2.305, 9.369], [3.763, 10.156, 1.026], [6.253, 2.934, 4.117], [1.765, 8.432, 0.47], [2.649, 4.769, 6.439], [9.356, 2.305, 1.362], [2.134, 4.246, 9.157], [0.103, 9.751, 3.503], [0.307, 8.958, 8.693], [8.538, 10.092, 1.498], [6.023, 7.961, 4.605], [7.884, 8.956, 7.959], [5.621, 2.825, 6.694], [9.821, 4.965, 4.311], [5.652, 0.086, 3.677], [5.161, 5.886, 2.553], [2.59, 2.145, 0.433], [2.561, 7.535, 8.673], [2.429, 9.204, 4.603], [1.34, 2.472, 7.266], [6.883, 1.765, 1.447], [5.27, 5.084, 5.396], [5.727, 4.48, 0.474], [10.287, 4.759, 6.952]], "Si": [[6.484, 9.392, 8.596], [1.5, 10.416, 4.008], [4.67, 5.506, 1.09], [9.859, 3.548, 0.426], [10.262, 6.358, 3.641], [9.584, 6.379, 0.603], [7.592, 8.838, 0.983], [1.182, 7.923, 9.527], [4.144, 7.262, 8.855], [2.609, 7.685, 4.119], [6.306, 3.713, 5.507], [9.422, 9.047, 4.481], [6.548, 9.206, 3.744], [9.013, 1.859, 8.643], [2.254, 3.755, 0.21], [6.146, 1.974, 7.994], [3.212, 1.119, 1.544], [8.337, 1.131, 0.962], [0.331, 1.714, 6.34], [3.93, 5.638, 6.311], [9.398, 4.234, 5.715]]}}, "structure_relaxed_by_dft": {"cubic_cell_side_angstrom": 10.452, "positions_angstrom": {"Al": [[5.876, 1.642, 3.059], [1.425, 4.162, 7.543], [5.205, 6.553, 4.096], [9.536, 9.382, 7.609], [3.34, 8.497, 1.186], [5.59, 2.759, 0.548]], "O": [[8.426, 0.92, 9.802], [6.671, 8.521, 2.232], [4.515, 6.101, 7.754], [3.256, 4.702, 1.04], [1.274, 6.804, 4.187], [7.708, 2.476, 7.934], [4.523, 2.089, 1.951], [6.076, 0.356, 7.876], [9.783, 0.869, 7.518], [9.183, 7.482, 4.038], [4.373, 6.942, 0.104], [0.838, 3.927, 0.958], [1.115, 0.874, 5.258], [2.227, 0.815, 2.832], [9.914, 2.971, 9.328], [7.749, 4.374, 5.816], [6.681, 9.383, 10.23], [3.675, 6.854, 5.141], [3.389, 7.758, 2.757], [5.159, 8.447, 8.461], [8.946, 4.905, 0.396], [9.67, 2.628, 5.569], [9.941, 9.085, 5.981], [0.257, 6.63, 9.883], [7.996, 9.745, 4.282], [10.337, 6.331, 2.044], [8.491, 7.556, 0.565], [5.43, 2.303, 9.375], [3.795, 10.167, 1.037], [6.238, 2.931, 4.134], [1.783, 8.437, 0.499], [2.644, 4.771, 6.418], [9.325, 2.334, 1.351], [2.143, 4.248, 9.138], [0.106, 9.706, 3.5], [0.317, 8.963, 8.722], [8.537, 10.112, 1.503], [6.031, 7.952, 4.599], [7.891, 8.965, 7.962], [5.601, 2.841, 6.706], [9.82, 4.955, 4.303], [5.655, 0.062, 3.649], [5.147, 5.855, 2.554], [2.59, 2.135, 0.421], [2.575, 7.53, 8.685], [2.417, 9.22, 4.626], [1.346, 2.464, 7.247], [6.862, 1.764, 1.458], [5.26, 5.099, 5.39], [5.757, 4.477, 0.477], [10.297, 4.769, 6.935]], "Si": [[6.491, 9.401, 8.6], [1.479, 10.407, 4.005], [4.673, 5.485, 1.075], [9.846, 3.558, 0.409], [10.262, 6.353, 3.643], [9.619, 6.386, 0.602], [7.618, 8.845, 0.977], [1.205, 7.932, 9.548], [4.157, 7.253, 8.855], [2.591, 7.699, 4.148], [6.3, 3.719, 5.519], [9.425, 9.022, 4.484], [6.567, 9.191, 3.733], [8.999, 1.853, 8.625], [2.247, 3.745, 0.188], [6.143, 1.974, 7.991], [3.206, 1.119, 1.546], [8.316, 1.146, 0.954], [0.318, 1.72, 6.336], [3.926, 5.637, 6.32], [9.396, 4.242, 5.715]]}}, "run_times": ["a learned potential's quench at 7 K/ps in LAMMPS, 4 melts to a run, 4 runs (399 atoms): 3,717 to 4,212 s each on 4 vCPUs (AMD EPYC).", "a learned potential's quench of 6 small cells in LAMMPS (83 atoms): 303 s on 4 vCPUs (AMD EPYC).", "r²SCAN relaxation, 6 runs (78 to 83 atoms): 21 to 56 s each on 16 vCPUs (AMD EPYC, Intel Xeon).", "r²SCAN single point, 6 runs (78 to 83 atoms): 6 to 12 s each on 16 vCPUs (AMD EPYC, Intel Xeon).", "HSE06 single point, 6 runs (78 to 83 atoms): 12 to 33 s each on 16 vCPUs (AMD EPYC, Intel Xeon)."]}